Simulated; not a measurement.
{"material": "Ia-3 Dy₂O₃(110) on Fm-3m MgO(100)", "family": "junctions of semiconductors and insulators", "design": {"substrate": "MgO", "film": "Dy2O3", "fit": 1}, "method": "One abrupt interface between two stoichiometric slabs in vacuum, at 0 K, with the film strained to the substrate. Indices are on the axes of each space group's standard setting. Each crystal was relaxed beforehand in r²SCAN+rVV10 in VASP. The learned potential PET-MAD ranked its faces and endings, and with D3 chose the arrangement, and but for magnetic metals and some other magnets set the film's thinning and inner displacements and each slab's far face, which DFT holds as they are. r²SCAN+rVV10 in our DFT code (PAW, 480 eV, dipole correction) relaxed up to 6 Å on each side of the interface, and the same atoms of each slab alone, for up to three pairs of endings. The values are those of the pair with the highest work of separation less the cost of its two cuts, which is the potential's less what the bare slabs gain in DFT. Band edges are those of the unstrained bulk crystals in HSE06, plus any spin–orbit shift from r²SCAN in VASP, lined up by the atoms' potentials in each slab's middle, and followed to the interface along any field there.", "check_against_measurements": {"summary": "The valence offsets were compared with published measurements on 103 pairs, whatever face was measured, and the conduction offsets on 40, many of them derived from measured gaps. They were 0.91 and 0.93 eV off (root mean square). Half of the valence offsets were within 0.38 eV, but 19 missed by over 1 eV, and the worst by 3.9 eV. Sorted afterwards, those with a face that is said to be made neutral by a partly filled plane, or with a warning of a field, did no better than predicting no change, and those with a gap of over 6 eV were about 1.2 eV off. The work and the dipole are unchecked. About a fifth of the library was added after this comparison: most of its magnets, ordered alloys and semimetals, every crystal of over 24 atoms, and those with Pr, Nd or a noble gas.", "properties": {"valence offset": {"bar": "missed, with a mean error in a change of 0.92 eV, against a bar of 0.35 and 1.76 for predicting no change", "least_change_taken_as_resolved": "0.95 eV"}, "conduction offset": {"bar": "missed, with a mean error in a change of 0.70 eV, against a bar of 0.35 and 1.42 for predicting no change", "least_change_taken_as_resolved": "0.95 eV"}}}, "known_limit": "Where our DFT code holds a lanthanide's 4f shell in the core, it uses pslibrary's PAW files with an added f projector. That projector was set by agreement with VASP, so a repeat in VASP isn't wholly independent. Our DFT code often warns that a k-mesh, which is shifted off Γ, lacks the crystal's symmetry. For 107 bulk crystals with that warning, the HSE06 gaps were within 0.1 eV of VASP's. Its effect on the slabs is untested.", "warnings": ["The 4f electrons of Dy are held in the core, as for a trivalent atom, by pslibrary's PAW files with an added f projector that was set by agreement with VASP.", "Only those faces of Dy₂O₃ that have small cells were tried, so it may have one of lower energy.", "Nothing tests how far the two crystals would react in time, or whether this interface could be grown. Other faces, endings or oxygen contents can give very different values."], "substrate": {"formula": "MgO", "space_group": "Fm-3m", "lattice_lengths_A": [4.185, 4.185, 4.185], "face": "(100)", "cells_in_the_ending": 1, "outer_planes_before_relaxing": "MgO, MgO at 2.1 Å", "on_the_relaxed_bare_face": "each element's outermost atom lies at a depth of 0.0 Å for O and 0.0 Å for Mg", "hse06_gap_eV": 6.69, "r2scan_rvv10_gap_without_spin_orbit_coupling_eV": 5.78, "spin_orbit_coupling_included": false, "bare_ionisation_energy_eV": 6.3, "bare_electron_affinity_eV": -0.39}, "film": {"formula": "Dy2O3", "space_group": "Ia-3", "lattice_lengths_A": [10.57, 10.57, 10.57], "face": "(110)", "cells_in_the_ending": 1, "outer_planes_before_relaxing": "Dy₃O₃, DyO₃ at 0.4 Å, DyO₃ at 1.9 Å, Dy₃O₂ at 2.2 Å", "on_the_relaxed_bare_face": "each element's outermost atom lies at a depth of 0.0 Å for O and 0.1 Å for Dy", "note": "The lattice lengths are the unstrained crystal's, and the bare levels the strained film's.", "hse06_gap_eV": 5.49, "r2scan_rvv10_gap_without_spin_orbit_coupling_eV": 4.43, "spin_orbit_coupling_included": true, "bare_ionisation_energy_eV": 5.9, "bare_electron_affinity_eV": 0.41}, "fit": "1 cell of Dy₂O₃(110) on 9 of MgO(100), with [1-11] along [011], in 78.8 Å² and 262 atoms; the film is strained by +2.9% and −3.0% in the plane and +0.1% along its normal", "values": {"valence_offset_eV": 0.08, "conduction_offset_eV": -1.12, "work_of_separation_J_per_m2": 0.97, "shortest_distance_across_A": 2.1, "interface_dipole_eV": -0.32, "alignment": "between types I and II, as the two valence edges are nearly level"}, "standard_errors": {}, "definitions": {"valence_offset_eV": "The film's valence edge less the substrate's.", "conduction_offset_eV": "The film's conduction edge less the substrate's.", "work_of_separation_J_per_m2": "The energy to part the interface into two relaxed slabs, with the film still strained.", "shortest_distance_across_A": "The shortest distance between an atom of the substrate and one of the film.", "interface_dipole_eV": "How far joining raises the film's levels against the substrate's, from where a common vacuum level puts them."}, "search": ["the learned potential PET-MAD, with D3's dispersion, relaxed 32 placings of 2 pairs of endings, and has a work of separation of 1.09 J/m² for this one", "MgO ends, before relaxing and in one cell of its face, in MgO, MgO at 2.1 Å", "Dy₂O₃ ends, before relaxing and in one cell of its face, in Dy₃O₃, DyO₃ at 0.4 Å, DyO₃ at 1.9 Å, Dy₃O₂ at 2.2 Å", "the potential has no spin, and was given Y in place of Dy"], "other_endings": ["in the same DFT with Dy₂O₃ ending in DyO₃, Dy₃O₂ at 0.4 Å, O at 0.6 Å, Dy₃O₃ at 2.1 Å, which ranks 0.09 J/m² behind: valence offset −0.13 eV, conduction offset −1.33 eV, dipole −0.33 eV and work of separation 0.87 J/m², with a bare ionisation energy of 6.10 eV for Dy₂O₃ and O–Mg nearest across (its joined cell's furthest atom, of O, moved 1.12 Å)"], "bonding": "shortest distance across 2.10 Å (O–Mg, the film's atom first); contacts within 1.17 times their covalent radii and 0.7 Å of both atoms' shortest: O–Mg 3.8 per nm² at 2.10–2.30 Å, Dy–O 6.3 per nm² at 2.38–2.96 Å, Dy–Mg 3.8 per nm² at 2.97–3.05 Å", "structure": {"cell_A": [[-8.877, 0.0, 0.0], [-2.959, -8.877, 0.0], [0.0, 0.0, 50.4]], "symbols": "Mg O Mg O Mg O Mg O Mg O Mg O Mg O Mg O Mg O Mg O Mg O Mg O Mg O Mg O Mg O Mg O Mg O Mg O Mg O Mg O Mg O Mg O Mg O Mg O Mg O Mg O Mg O Mg O Mg O Mg O Mg O Mg O Mg O Mg O Mg O Mg O Mg O Mg O Mg O Mg O Mg O Mg O Mg O Mg O Mg O Mg O Mg O Mg O Mg O Mg O Mg O Mg O Mg O Mg O Mg O Mg O Mg O Mg O Mg O Mg O Mg O Mg O Mg O Mg O Mg O Mg O Mg O Mg O Mg O Mg O Mg O Mg O Mg O Mg O Mg O Mg O Mg O Mg O Mg O Mg O Mg O O Dy O O Dy Dy O O Dy O Dy O O O Dy Dy O O O Dy O Dy O O Dy Dy O O Dy O Dy O O O Dy Dy O O O Dy O Dy O O Dy Dy O O Dy O Dy O O O Dy Dy O O O Dy O Dy O O Dy Dy O O Dy O Dy O O O Dy Dy O O O Dy O Dy O O Dy Dy O O Dy O Dy O O O Dy Dy O O O Dy", "substrate_atoms": 162, "positions_from_the_learned_potential_A": [[-8.88, -5.92, 7.08], [-7.4, -4.44, 7.06], [-7.4, -4.44, 9.17], [-8.88, -5.92, 9.19], [-5.92, -2.96, 11.26], [-7.4, -4.44, 11.28], [-7.4, -4.44, 13.36], [-8.88, -2.96, 13.36], [-8.88, -5.92, 15.45], [-7.4, -4.44, 15.45], [-7.4, -4.44, 17.55], [-5.92, -5.92, 17.55], [-8.88, -5.91, 19.65], [-7.4, -4.44, 19.63], [-7.39, -4.45, 21.76], [-8.89, -5.9, 21.73], [-8.84, -5.97, 23.97], [-7.44, -4.44, 23.97], [-8.88, -2.96, 7.08], [-7.4, -1.48, 7.06], [-7.4, -1.48, 9.17], [-8.88, -2.96, 9.19], [-5.92, -0.0, 11.26], [-7.4, -1.48, 11.28], [-7.4, -1.48, 13.36], [-8.88, -0.0, 13.36], [-8.88, -2.96, 15.45], [-7.4, -1.48, 15.45], [-7.4, -1.48, 17.55], [-5.92, -2.96, 17.55], [-8.88, -2.96, 19.65], [-7.39, -1.48, 19.63], [-7.37, -1.49, 21.74], [-8.87, -2.96, 21.73], [-8.9, -2.89, 23.75], [-7.37, -1.5, 23.79], [-5.92, -5.92, 7.08], [-4.44, -4.44, 7.06], [-4.44, -4.44, 9.17], [-5.92, -5.92, 9.19], [-2.96, -2.96, 11.26], [-4.44, -4.44, 11.28], [-4.44, -4.44, 13.36], [-5.92, -2.96, 13.36], [-5.92, -5.92, 15.45], [-4.44, -4.44, 15.45], [-4.44, -4.44, 17.55], [-2.96, -5.92, 17.55], [-5.92, -5.91, 19.65], [-4.44, -4.44, 19.62], [-4.43, -4.4, 21.74], [-5.92, -5.91, 21.71], [-5.87, -5.98, 23.83], [-4.41, -4.48, 23.75], [-5.92, -2.96, 7.08], [-4.44, -1.48, 7.06], [-4.44, -1.48, 9.17], [-5.92, -2.96, 9.19], [-2.96, -0.0, 11.26], [-4.44, -1.48, 11.28], [-4.44, -1.48, 13.36], [-5.92, -0.0, 13.36], [-5.92, -2.96, 15.45], [-4.44, -1.48, 15.45], [-4.44, -1.48, 17.55], [-2.96, -2.96, 17.55], [-5.92, -2.96, 19.65], [-4.44, -1.48, 19.63], [-4.43, -1.52, 21.78], [-5.92, -2.97, 21.74], [-5.86, -3.04, 23.99], [-4.46, -1.47, 23.99], [-5.92, -0.0, 7.08], [-7.4, -7.4, 7.06], [-7.4, -7.4, 9.17], [-5.92, -0.0, 9.19], [-5.92, -5.92, 11.26], [-7.4, -7.4, 11.28], [-7.4, -7.4, 13.36], [-8.88, -5.92, 13.36], [-5.92, -0.0, 15.45], [-7.4, -7.4, 15.45], [-7.4, -7.4, 17.55], [-2.96, -0.0, 17.55], [-5.91, -0.01, 19.65], [-7.4, -7.4, 19.62], [-7.41, -7.38, 21.71], [-5.92, -0.0, 21.73], [-8.88, -8.87, 23.82], [-7.41, -7.39, 23.7], [-2.96, -5.92, 7.08], [-1.48, -4.44, 7.06], [-1.48, -4.44, 9.17], [-2.96, -5.92, 9.19], [-8.88, -2.96, 11.26], [-1.48, -4.44, 11.28], [-1.48, -4.44, 13.36], [-2.96, -2.96, 13.36], [-2.96, -5.92, 15.45], [-1.48, -4.44, 15.45], [-1.48, -4.44, 17.55], [-8.88, -5.92, 17.55], [-2.96, -5.91, 19.64], [-10.36, -4.43, 19.63], [-1.49, -4.42, 21.77], [-2.95, -5.93, 21.69], [-3.05, -5.88, 23.69], [-10.34, -4.44, 23.9], [-2.96, -2.96, 7.08], [-1.48, -1.48, 7.06], [-1.48, -1.48, 9.17], [-2.96, -2.96, 9.19], [-0.0, -0.0, 11.26], [-1.48, -1.48, 11.28], [-1.48, -1.48, 13.36], [-2.96, -0.0, 13.36], [-2.96, -2.96, 15.45], [-1.48, -1.48, 15.45], [-1.48, -1.48, 17.55], [-8.88, -2.96, 17.55], [-2.95, -2.96, 19.65], [-1.47, -1.48, 19.63], [-1.5, -1.47, 21.75], [-2.94, -2.94, 21.72], [-2.85, -2.94, 24.2], [-1.43, -1.38, 23.84], [-2.96, -0.0, 7.08], [-4.44, -7.4, 7.06], [-4.44, -7.4, 9.17], [-2.96, -0.0, 9.19], [-2.96, -5.92, 11.26], [-4.44, -7.4, 11.28], [-4.44, -7.4, 13.36], [-5.92, -5.92, 13.36], [-2.96, -0.0, 15.45], [-4.44, -7.4, 15.45], [-4.44, -7.4, 17.55], [-0.0, -0.0, 17.55], [-2.97, -0.01, 19.64], [-4.44, -7.4, 19.63], [-4.45, -7.43, 21.71], [-2.98, -0.02, 21.7], [-6.01, -8.84, 23.79], [-4.45, -7.46, 23.77], [-0.0, -0.0, 7.08], [-10.36, -7.4, 7.06], [-10.36, -7.4, 9.17], [-0.0, -0.0, 9.19], [-8.88, -5.92, 11.26], [-10.36, -7.4, 11.28], [-10.36, -7.4, 13.36], [-2.96, -5.92, 13.36], [0.0, 0.0, 15.45], [-10.36, -7.4, 15.45], [-10.36, -7.4, 17.55], [-8.88, -8.88, 17.55], [-8.87, -0.0, 19.64], [-10.35, -7.4, 19.62], [-10.35, -7.38, 21.72], [-11.81, -8.87, 21.71], [-8.8, -0.01, 23.8], [-10.42, -7.33, 23.93], [-3.95, -2.89, 43.34], [-7.95, -0.91, 43.18], [-1.22, -0.68, 43.29], [-6.55, -5.56, 43.13], [-1.82, -2.89, 42.96], [-7.7, -7.35, 42.94], [-5.82, -0.39, 43.15], [-2.26, -5.07, 42.7], [-4.51, -4.9, 42.77], [-8.39, -2.92, 42.72], [-4.65, -1.66, 41.64], [-8.69, -6.31, 41.38], [-11.14, -8.68, 41.35], [-6.74, -8.37, 41.35], [-4.56, -8.76, 41.24], [-7.54, -4.35, 41.31], [-4.25, -6.51, 41.09], [-2.47, -2.06, 41.06], [-5.39, -3.77, 41.06], [-10.88, -6.39, 40.97], [-8.32, -2.92, 39.67], [-7.87, -7.54, 39.55], [-5.47, -0.96, 39.59], [-2.51, -4.82, 39.43], [-4.75, -5.15, 39.33], [-7.69, -0.73, 39.32], [-6.98, -5.48, 39.24], [-1.04, -0.48, 39.12], [-1.62, -2.78, 39.11], [-10.01, -7.41, 39.01], [-7.5, -3.88, 37.71], [-4.09, -6.55, 37.65], [-7.05, -8.22, 37.61], [-5.21, -3.8, 37.54], [-4.92, -1.53, 37.45], [-10.8, -5.96, 37.48], [-2.77, -1.95, 37.38], [-7.21, -1.65, 37.29], [-9.66, -4.02, 37.31], [-4.89, -8.62, 37.22], [-9.93, -7.31, 35.92], [-4.93, -5.32, 35.85], [-7.22, -5.14, 35.85], [-0.79, -0.87, 35.65], [-7.7, -7.38, 35.59], [-1.78, -2.94, 35.6], [-2.77, -5.01, 35.54], [-5.22, -0.74, 35.34], [-7.51, -0.57, 35.33], [-5.47, -7.45, 35.27], [-10.51, -6.13, 33.97], [-2.78, -1.86, 33.88], [-5.22, -4.24, 33.9], [-9.67, -3.93, 33.81], [-7.52, -4.35, 33.74], [-4.59, -8.79, 33.71], [-7.23, -2.08, 33.65], [-8.35, -6.54, 33.58], [-11.31, -8.21, 33.54], [-4.94, -2.0, 33.48], [-5.37, -7.35, 32.17], [-1.94, -3.09, 32.09], [-2.52, -5.4, 32.07], [-5.47, -0.4, 31.97], [-7.7, -0.72, 31.85], [-4.74, -5.16, 31.85], [-1.05, -1.04, 31.74], [-6.96, -4.92, 31.64], [-7.54, -7.23, 31.62], [-4.1, -2.98, 31.53], [-4.54, -8.3, 30.23], [-7.04, -2.13, 30.16], [-9.97, -3.81, 30.15], [-11.13, -8.25, 30.03], [-10.82, -6.0, 30.01], [-4.88, -1.52, 30.02], [-8.66, -6.4, 29.82], [-4.26, -6.05, 29.78], [-6.68, -8.45, 29.78], [-7.84, -4.22, 29.76], [-4.04, -2.87, 28.44], [-7.87, -0.94, 28.38], [-1.3, -0.77, 28.41], [-6.7, -5.32, 28.09], [-1.81, -3.01, 28.14], [-7.61, -7.41, 27.99], [-5.75, -0.5, 28.06], [-2.2, -5.23, 27.89], [-4.52, -5.03, 27.78], [-8.47, -3.04, 27.78], [-4.56, -1.68, 26.56], [-8.68, -6.24, 26.16], [-11.18, -8.87, 26.36], [-6.62, -8.52, 26.33], [-1.57, -0.05, 26.38], [-7.58, -4.35, 26.36], [-4.1, -6.67, 26.42], [-2.49, -2.31, 26.14], [-5.65, -3.48, 26.03], [-10.79, -6.78, 26.31]], "relaxed_positions_A": [[-8.88, -5.92, 7.08], [-7.4, -4.44, 7.06], [-7.4, -4.44, 9.17], [-8.88, -5.92, 9.19], [-5.92, -2.96, 11.26], [-7.4, -4.44, 11.28], [-7.4, -4.44, 13.36], [-8.88, -2.96, 13.36], [-8.88, -5.92, 15.45], [-7.4, -4.44, 15.45], [-7.4, -4.44, 17.55], [-5.92, -5.92, 17.55], [-8.88, -5.91, 19.64], [-7.4, -4.44, 19.65], [-7.39, -4.45, 21.76], [-8.89, -5.9, 21.76], [-8.84, -5.97, 23.96], [-7.44, -4.44, 24.0], [-8.88, -2.96, 7.08], [-7.4, -1.48, 7.06], [-7.4, -1.48, 9.17], [-8.88, -2.96, 9.19], [-5.92, -0.0, 11.26], [-7.4, -1.48, 11.28], [-7.4, -1.48, 13.36], [-8.88, 0.0, 13.36], [-8.88, -2.96, 15.45], [-7.4, -1.48, 15.45], [-7.4, -1.48, 17.55], [-5.92, -2.96, 17.55], [-8.88, -2.96, 19.65], [-7.39, -1.49, 19.65], [-7.37, -1.5, 21.75], [-8.88, -2.96, 21.76], [-8.9, -2.89, 23.77], [-7.37, -1.5, 23.83], [-5.92, -5.92, 7.08], [-4.44, -4.44, 7.06], [-4.44, -4.44, 9.17], [-5.92, -5.92, 9.19], [-2.96, -2.96, 11.26], [-4.44, -4.44, 11.28], [-4.44, -4.44, 13.36], [-5.92, -2.96, 13.36], [-5.92, -5.92, 15.45], [-4.44, -4.44, 15.45], [-4.44, -4.44, 17.55], [-2.96, -5.92, 17.55], [-5.92, -5.91, 19.65], [-4.44, -4.44, 19.64], [-4.43, -4.41, 21.75], [-5.92, -5.91, 21.74], [-5.87, -5.98, 23.84], [-4.41, -4.48, 23.78], [-5.92, -2.96, 7.08], [-4.44, -1.48, 7.06], [-4.44, -1.48, 9.17], [-5.92, -2.96, 9.19], [-2.96, -0.0, 11.26], [-4.44, -1.48, 11.28], [-4.44, -1.48, 13.36], [-5.92, 0.0, 13.36], [-5.92, -2.96, 15.45], [-4.44, -1.48, 15.45], [-4.44, -1.48, 17.55], [-2.96, -2.96, 17.55], [-5.92, -2.96, 19.65], [-4.44, -1.48, 19.65], [-4.44, -1.52, 21.78], [-5.92, -2.97, 21.77], [-5.86, -3.04, 23.99], [-4.47, -1.48, 24.05], [-5.92, -0.0, 7.08], [-7.4, -7.4, 7.06], [-7.4, -7.4, 9.17], [-5.92, -0.0, 9.19], [-5.92, -5.92, 11.26], [-7.4, -7.4, 11.28], [-7.4, -7.4, 13.36], [-8.88, -5.92, 13.36], [-5.92, 0.0, 15.45], [-7.4, -7.4, 15.45], [-7.4, -7.4, 17.55], [-2.96, 0.0, 17.55], [-5.92, -0.01, 19.64], [-7.4, -7.4, 19.64], [-7.41, -7.39, 21.72], [-5.93, -0.0, 21.76], [-8.88, -8.87, 23.84], [-7.41, -7.39, 23.73], [-2.96, -5.92, 7.08], [-1.48, -4.44, 7.06], [-1.48, -4.44, 9.17], [-2.96, -5.92, 9.19], [-8.88, -2.96, 11.26], [-1.48, -4.44, 11.28], [-1.48, -4.44, 13.36], [-2.96, -2.96, 13.36], [-2.96, -5.92, 15.45], [-1.48, -4.44, 15.45], [-1.48, -4.44, 17.55], [-8.88, -5.92, 17.55], [-2.96, -5.91, 19.64], [-10.36, -4.43, 19.65], [-1.48, -4.42, 21.77], [-2.95, -5.93, 21.7], [-3.05, -5.88, 23.69], [-10.34, -4.46, 23.95], [-2.96, -2.96, 7.08], [-1.48, -1.48, 7.06], [-1.48, -1.48, 9.17], [-2.96, -2.96, 9.19], [-0.0, -0.0, 11.26], [-1.48, -1.48, 11.28], [-1.48, -1.48, 13.36], [-2.96, 0.0, 13.36], [-2.96, -2.96, 15.45], [-1.48, -1.48, 15.45], [-1.48, -1.48, 17.55], [-8.88, -2.96, 17.55], [-2.95, -2.96, 19.65], [-1.48, -1.48, 19.65], [-1.5, -1.47, 21.76], [-2.94, -2.94, 21.76], [-2.86, -2.95, 24.19], [-1.43, -1.37, 23.89], [-2.96, -0.0, 7.08], [-4.44, -7.4, 7.06], [-4.44, -7.4, 9.17], [-2.96, -0.0, 9.19], [-2.96, -5.92, 11.26], [-4.44, -7.4, 11.28], [-4.44, -7.4, 13.36], [-5.92, -5.92, 13.36], [-2.96, 0.0, 15.45], [-4.44, -7.4, 15.45], [-4.44, -7.4, 17.55], [0.0, 0.0, 17.55], [-2.97, -0.01, 19.64], [-4.44, -7.4, 19.64], [-4.45, -7.42, 21.72], [-2.98, -0.02, 21.73], [-6.02, -8.84, 23.8], [-4.44, -7.46, 23.81], [-0.0, -0.0, 7.08], [-10.36, -7.4, 7.06], [-10.36, -7.4, 9.17], [-0.0, -0.0, 9.19], [-8.88, -5.92, 11.26], [-10.36, -7.4, 11.28], [-10.36, -7.4, 13.36], [-2.96, -5.92, 13.36], [0.0, 0.0, 15.45], [-10.36, -7.4, 15.45], [-10.36, -7.4, 17.55], [-8.88, -8.88, 17.55], [-8.87, -0.0, 19.64], [-10.35, -7.4, 19.64], [-10.35, -7.38, 21.72], [-11.81, -8.87, 21.73], [-8.8, -0.01, 23.8], [-10.42, -7.33, 23.97], [-3.95, -2.88, 43.34], [-7.95, -0.91, 43.18], [-1.22, -0.67, 43.29], [-6.55, -5.55, 43.13], [-1.82, -2.89, 42.97], [-7.7, -7.34, 42.94], [-5.82, -0.38, 43.15], [-2.26, -5.07, 42.7], [-4.51, -4.89, 42.77], [-8.4, -2.91, 42.72], [-4.65, -1.66, 41.64], [-8.69, -6.3, 41.38], [-11.14, -8.67, 41.35], [-6.74, -8.36, 41.35], [-4.56, -8.75, 41.24], [-7.54, -4.35, 41.31], [-4.26, -6.5, 41.09], [-2.47, -2.05, 41.06], [-5.39, -3.76, 41.07], [-10.88, -6.38, 40.97], [-8.32, -2.92, 39.67], [-7.87, -7.53, 39.55], [-5.48, -0.96, 39.59], [-2.51, -4.82, 39.43], [-4.75, -5.15, 39.33], [-7.69, -0.73, 39.33], [-6.98, -5.48, 39.24], [-1.04, -0.48, 39.12], [-1.62, -2.77, 39.11], [-10.01, -7.4, 39.01], [-7.5, -3.87, 37.71], [-4.09, -6.54, 37.65], [-7.05, -8.21, 37.61], [-5.21, -3.8, 37.54], [-4.92, -1.53, 37.45], [-10.8, -5.96, 37.48], [-2.77, -1.94, 37.38], [-7.21, -1.64, 37.29], [-9.66, -4.02, 37.31], [-4.89, -8.62, 37.22], [-9.93, -7.3, 35.92], [-4.93, -5.31, 35.86], [-7.22, -5.14, 35.85], [-0.79, -0.87, 35.65], [-7.7, -7.37, 35.6], [-1.78, -2.93, 35.6], [-2.77, -5.0, 35.54], [-5.22, -0.73, 35.34], [-7.51, -0.56, 35.34], [-5.47, -7.44, 35.27], [-10.51, -6.13, 33.97], [-2.78, -1.85, 33.88], [-5.23, -4.23, 33.9], [-9.67, -3.93, 33.81], [-7.52, -4.34, 33.74], [-4.59, -8.79, 33.71], [-7.23, -2.07, 33.65], [-8.35, -6.53, 33.58], [-11.31, -8.2, 33.54], [-4.94, -2.0, 33.48], [-5.38, -7.34, 32.17], [-1.94, -3.09, 32.09], [-2.53, -5.39, 32.07], [-5.47, -0.39, 31.97], [-7.7, -0.72, 31.85], [-4.74, -5.15, 31.85], [-1.05, -1.04, 31.74], [-6.96, -4.92, 31.64], [-7.54, -7.22, 31.62], [-4.11, -2.97, 31.53], [-4.54, -8.29, 30.22], [-7.04, -2.13, 30.18], [-9.97, -3.81, 30.17], [-11.12, -8.25, 30.05], [-10.82, -5.99, 30.0], [-4.88, -1.5, 30.01], [-8.66, -6.4, 29.86], [-4.26, -6.05, 29.8], [-6.69, -8.44, 29.81], [-7.85, -4.22, 29.76], [-4.04, -2.86, 28.46], [-7.88, -0.94, 28.4], [-1.3, -0.77, 28.42], [-6.71, -5.32, 28.12], [-1.82, -3.0, 28.15], [-7.62, -7.42, 27.98], [-5.75, -0.51, 28.09], [-2.21, -5.22, 27.91], [-4.54, -5.02, 27.79], [-8.48, -3.03, 27.8], [-4.56, -1.69, 26.57], [-8.68, -6.26, 26.23], [-11.16, -8.85, 26.41], [-6.61, -8.53, 26.37], [-1.56, -0.07, 26.36], [-7.6, -4.35, 26.37], [-4.13, -6.7, 26.5], [-2.5, -2.33, 26.17], [-5.65, -3.52, 26.09], [-10.8, -6.76, 26.29]], "largest_force_eV_per_A": 0.038}, "run_times": ["structure search with the learned potential PET-MAD and D3 (262 atoms): 675 s on 16 vCPUs (AMD EPYC).", "r²SCAN+rVV10 potentials and edges of a bulk crystal in our DFT code, 2 runs (2 to 40 atoms): 6 to 9 s each on 16 vCPUs (AMD EPYC, Intel Xeon).", "HSE06 band edges of a bulk crystal in our DFT code (2 atoms): 4 s on 16 vCPUs (AMD EPYC).", "HSE06 band edges of a bulk crystal in our DFT code (40 atoms): 116 s on 60 vCPUs (AMD EPYC).", "r²SCAN+rVV10 relaxation of a slab in our DFT code, 5 runs (100 to 262 atoms): 58 to 733 s each on 16 vCPUs (AMD EPYC, Intel Xeon).", "r²SCAN+rVV10 single point of a slab in our DFT code, 2 runs (262 atoms): 260 to 543 s each on 60 vCPUs (Intel Xeon).", "r²SCAN+rVV10 single point of a slab in our DFT code, 3 runs (100 to 162 atoms): 72 to 90 s each on 16 vCPUs (AMD EPYC)."]}